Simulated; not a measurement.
{"series": "Wet etching by water, with 3 further water molecules: Ge–OH, with H or SiH₃ on the centre", "what_changes": "the number of SiH₃ groups on the centre", "about": "These values are gathered from the members' own records, and the series may have further members that aren't given here. A pair of members is compared in the methods that have both. The methods disagree on it if two put it in opposite orders, each by more than any stated margin, and it's otherwise too close to tell if one is within that margin. Signs are counted likewise. A percentage is null where the mean size is within the margin. Agreement between methods doesn't show that they're right.", "quantities": [{"quantity": "the free-energy barrier at 25 °C, in kJ/mol, as the largest rise from the separate reactants, their complex or an intermediate", "methods_and_checks": ["Each cluster is a free molecule, whose name gives the bond that breaks after a dash, or as atoms 1 and 2 of its SMILES, and one step's rate isn't a film's etch rate. The functionals' values are def2-TZVPD single points by PySCF 2.15.1, in SMD water unless another continuum is named, on B3LYP-D4's structures, which a learned potential proposed, and with B3LYP-D4's vibrations. Any CCSD(T) is Psi4 1.11's DLPNO, with MP2's correction to the basis limit and ωB97M-V's solvation. The separate reactants are the cluster alone, and the etchant with its waters, each at 1 mol/L but for water, which is pure. Every method's barrier is along the path whose top is the lowest found by ωB97M-V, though it may start from a minimum beside that path, and every method's highest free energy is on that same path, which needn't be the lowest by the other methods. These calculations missed their check against measurements. ωB97M-V's barriers are 13 kJ/mol (17%) off on average for molecules in water, and order 49 of 53 clearly different pairs rightly, but its differences are about as far off as the measured ones are large. Against films' etch rates it's 27 kJ/mol (30%) off for Si, Ge and their compounds, and 44 (54%) too low for metals' oxides. It orders only 24 of 35 clear pairs of films rightly, and wrongly makes nitride faster than silica in dilute HF, and Ge slower than Si in H₂O₂."], "members": [{"member": "GeH₃–OH", "note": "Associative.", "ωB97M-V": 99.7, "PBE0-D3(BJ)": 91.6, "r²SCAN-D4": 83.2, "LC-ωPBE-D3(BJ)": 98.3, "CCSD(T)": 114.7, "ωB97M-V in C-PCM": 102.7}, {"member": "GeH₂(SiH₃)–OH", "note": "Associative.", "ωB97M-V": 104.3, "PBE0-D3(BJ)": 98.5, "r²SCAN-D4": 90.7, "LC-ωPBE-D3(BJ)": 104.0, "CCSD(T)": 118.9, "ωB97M-V in C-PCM": 107.6}, {"member": "GeH(SiH₃)₂–OH", "note": "Associative.", "ωB97M-V": 103.4, "PBE0-D3(BJ)": 100.5, "r²SCAN-D4": 93.3, "LC-ωPBE-D3(BJ)": 103.2, "ωB97M-V in C-PCM": 107.5}, {"member": "Ge(SiH₃)₃–OH", "note": "Direct.", "ωB97M-V": 107.4, "PBE0-D3(BJ)": 107.8, "r²SCAN-D4": 98.3, "LC-ωPBE-D3(BJ)": 108.3, "ωB97M-V in C-PCM": 109.0}], "agreement": {"margin": 4.0, "all methods": {"on_each_member's_sign": {"agree": 4, "disagree": 0}, "on_each_pair's_order": {"agree": 2, "disagree": 0, "too_close_to_tell": 4}}, "PBE0-D3(BJ) against ωB97M-V": {"on_each_member's_sign": {"agree": 4, "disagree": 0}, "on_each_pair's_order": {"agree": 2, "disagree": 0, "too_close_to_tell": 4}, "mean_difference": -4.1, "mean_absolute_difference_as_percent_of_the_mean_size": 4.1, "mean_absolute_difference_in_changes_between_members_as_percent_of_their_mean_size": null}, "r²SCAN-D4 against ωB97M-V": {"on_each_member's_sign": {"agree": 4, "disagree": 0}, "on_each_pair's_order": {"agree": 2, "disagree": 0, "too_close_to_tell": 4}, "mean_difference": -12.3, "mean_absolute_difference_as_percent_of_the_mean_size": 11.9, "mean_absolute_difference_in_changes_between_members_as_percent_of_their_mean_size": null}, "LC-ωPBE-D3(BJ) against ωB97M-V": {"on_each_member's_sign": {"agree": 4, "disagree": 0}, "on_each_pair's_order": {"agree": 2, "disagree": 0, "too_close_to_tell": 4}, "mean_difference": -0.25, "mean_absolute_difference_as_percent_of_the_mean_size": 0.7, "mean_absolute_difference_in_changes_between_members_as_percent_of_their_mean_size": null}, "ωB97M-V in C-PCM against ωB97M-V": {"on_each_member's_sign": {"agree": 4, "disagree": 0}, "on_each_pair's_order": {"agree": 2, "disagree": 0, "too_close_to_tell": 4}, "mean_difference": 3.0, "mean_absolute_difference_as_percent_of_the_mean_size": 2.9, "mean_absolute_difference_in_changes_between_members_as_percent_of_their_mean_size": null}, "CCSD(T) against ωB97M-V": {"on_each_member's_sign": {"agree": 2, "disagree": 0}, "on_each_pair's_order": {"agree": 1, "disagree": 0}, "mean_difference": 14.8, "mean_absolute_difference_as_percent_of_the_mean_size": 14.5, "mean_absolute_difference_in_changes_between_members_as_percent_of_their_mean_size": 8.7}}}, {"quantity": "the path's highest free energy above the separate reactants at 25 °C, in kJ/mol", "methods_and_checks": ["Each cluster is a free molecule, whose name gives the bond that breaks after a dash, or as atoms 1 and 2 of its SMILES, and one step's rate isn't a film's etch rate. The functionals' values are def2-TZVPD single points by PySCF 2.15.1, in SMD water unless another continuum is named, on B3LYP-D4's structures, which a learned potential proposed, and with B3LYP-D4's vibrations. Any CCSD(T) is Psi4 1.11's DLPNO, with MP2's correction to the basis limit and ωB97M-V's solvation. The separate reactants are the cluster alone, and the etchant with its waters, each at 1 mol/L but for water, which is pure. Every method's barrier is along the path whose top is the lowest found by ωB97M-V, though it may start from a minimum beside that path, and every method's highest free energy is on that same path, which needn't be the lowest by the other methods. These calculations missed their check against measurements. ωB97M-V's barriers are 13 kJ/mol (17%) off on average for molecules in water, and order 49 of 53 clearly different pairs rightly, but its differences are about as far off as the measured ones are large. Against films' etch rates it's 27 kJ/mol (30%) off for Si, Ge and their compounds, and 44 (54%) too low for metals' oxides. It orders only 24 of 35 clear pairs of films rightly, and wrongly makes nitride faster than silica in dilute HF, and Ge slower than Si in H₂O₂."], "members": [{"member": "GeH₃–OH", "ωB97M-V": 99.7, "PBE0-D3(BJ)": 91.6, "r²SCAN-D4": 83.2, "LC-ωPBE-D3(BJ)": 98.3, "CCSD(T)": 114.7, "ωB97M-V in C-PCM": 102.7}, {"member": "GeH₂(SiH₃)–OH", "ωB97M-V": 104.3, "PBE0-D3(BJ)": 98.5, "r²SCAN-D4": 90.7, "LC-ωPBE-D3(BJ)": 104.0, "CCSD(T)": 118.9, "ωB97M-V in C-PCM": 107.6}, {"member": "GeH(SiH₃)₂–OH", "ωB97M-V": 103.4, "PBE0-D3(BJ)": 100.5, "r²SCAN-D4": 93.3, "LC-ωPBE-D3(BJ)": 103.2, "ωB97M-V in C-PCM": 107.5}, {"member": "Ge(SiH₃)₃–OH", "ωB97M-V": 107.4, "PBE0-D3(BJ)": 107.8, "r²SCAN-D4": 98.3, "LC-ωPBE-D3(BJ)": 108.3, "ωB97M-V in C-PCM": 109.0}], "agreement": {"margin": 4.0, "all methods": {"on_each_member's_sign": {"agree": 4, "disagree": 0}, "on_each_pair's_order": {"agree": 2, "disagree": 0, "too_close_to_tell": 4}}, "PBE0-D3(BJ) against ωB97M-V": {"on_each_member's_sign": {"agree": 4, "disagree": 0}, "on_each_pair's_order": {"agree": 2, "disagree": 0, "too_close_to_tell": 4}, "mean_difference": -4.1, "mean_absolute_difference_as_percent_of_the_mean_size": 4.1, "mean_absolute_difference_in_changes_between_members_as_percent_of_their_mean_size": null}, "r²SCAN-D4 against ωB97M-V": {"on_each_member's_sign": {"agree": 4, "disagree": 0}, "on_each_pair's_order": {"agree": 2, "disagree": 0, "too_close_to_tell": 4}, "mean_difference": -12.3, "mean_absolute_difference_as_percent_of_the_mean_size": 11.9, "mean_absolute_difference_in_changes_between_members_as_percent_of_their_mean_size": null}, "LC-ωPBE-D3(BJ) against ωB97M-V": {"on_each_member's_sign": {"agree": 4, "disagree": 0}, "on_each_pair's_order": {"agree": 2, "disagree": 0, "too_close_to_tell": 4}, "mean_difference": -0.25, "mean_absolute_difference_as_percent_of_the_mean_size": 0.7, "mean_absolute_difference_in_changes_between_members_as_percent_of_their_mean_size": null}, "ωB97M-V in C-PCM against ωB97M-V": {"on_each_member's_sign": {"agree": 4, "disagree": 0}, "on_each_pair's_order": {"agree": 2, "disagree": 0, "too_close_to_tell": 4}, "mean_difference": 3.0, "mean_absolute_difference_as_percent_of_the_mean_size": 2.9, "mean_absolute_difference_in_changes_between_members_as_percent_of_their_mean_size": null}, "CCSD(T) against ωB97M-V": {"on_each_member's_sign": {"agree": 2, "disagree": 0}, "on_each_pair's_order": {"agree": 1, "disagree": 0}, "mean_difference": 14.8, "mean_absolute_difference_as_percent_of_the_mean_size": 14.5, "mean_absolute_difference_in_changes_between_members_as_percent_of_their_mean_size": 8.7}}}]}